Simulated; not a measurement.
{"capacitor": "A film of polar (Pca2₁) HfO₂ (001), 8 cation planes thick, at the polar bulk's lattice, between O-ended IrO₂(100) electrodes, polarised upwards, with one O moved from the film's outermost layer into the electrode at the bottom face", "model": "It's a periodic stack at 0 K, which starts as one domain with abrupt, coherent interfaces, though the search may move their outermost anions. One slab of the electrode joins the film's top to the next image's bottom, which shorts the capacitor. The cell's area is 78.5 Å², each plane has 6 of the film's cations, and the electrodes are strained onto it. Unless a change is named, the film starts stoichiometric, with each face ending in half of a plane of O, one for each outermost cation. Polarisation is counted from the cubic fluorite's, with every O kept between its two planes of cations.", "method": "Plane-wave PAW DFT in VASP 6.6.1 at 520 eV, with 2 irreducible k-points, Gaussian smearing of 0.15 eV and no spin. For each face the learned potential PET-MAD proposed structures, from a basin-hopping search of the registry and the outermost atoms' places, at one orientation of the electrode. Where it found several low ones, they were ranked by three DFT steps each, in a film of 6 cation planes whose middle was held as in the bulk. The whole stack's atoms and its third cell vector were then relaxed in r²SCAN+rVV10, with PET-MAD proposing the steps. Every other method is a single point on that structure. In that relaxed stack PET-MAD tried 18 anions to take and 24 places for the atom. After three DFT steps its best starts had 0.00 eV and 0.53 eV over the one that was relaxed in r²SCAN+rVV10, as a neutral cell. The defect repeats every 79 Å² (1.3×10¹⁴ cm⁻²), with its nearest image 5.2 Å away. A defect can trade electrons with the electrodes, and a charged one is then a sheet of charge, which can cost more than a dilute one would. No atom enters or leaves the cell. Where atoms took each other's sites, the defect is given where it ended. The emptied site is carried with the cation planes beside it. The bands' shifts are those of the electrostatic potential at the cations. A barrier is the distance from the Fermi level to the film's band edge, extrapolated to its outermost cations along the straight line of the electrostatic potential at its middle's atoms, whose slope is the field. In a polar (001) fluorite that line is fitted with a tail from each face, which falls to 31% a plane, so its field is the one that the middle would have without the faces' distortions. r²SCAN+rVV10's edges are those of a crystal that repeats the film's middle, on a Γ-centred mesh and without spin–orbit coupling. A layer's offset is null where it lacks a fifth or more of the bulk's anions. The outermost layer has the O on both sides of the outermost cations.", "known_errors": "Against measurements of which electrode takes more oxygen from Hf₀.₅Zr₀.₅O₂, three of four pairs are in the right order, which just misses our mark. TiN rightly comes before RuO₂, Mo and Pt, but W wrongly comes after Pt, by 0.3 eV (9%). Faces of nearly the same energy can have very different barriers, and the search can miss a lower one. Between HfO₂, Hf₀.₅Zr₀.₅O₂ and ZrO₂ on one electrode, beyond the usual shift between those films, 30% of the barriers differed by over 0.25 eV (14% of their mean), and the worst by 2.5 eV, which can reverse the change on switching. So such a difference may come from the face that was found, and not from the film or electrode.", "numerical_checks": "The relaxation took 5 DFT points, and left a largest force of 0.029 eV/Å. A single point with spin ended with moments of up to 0.36 µB, on Ir, and an energy 0.065 eV a cell lower.", "doubts": ["The electrode is strained by up to 5.1%.", "Some of these results are doubtful; see the notes after them."], "the_film's_bulk": {"lattice": "stress-free", "atoms_in_its_cell": 12, "that_cell's_r²SCAN+rVV10_edges_A": [5.221, 5.012, 5.035], "angles_deg": [90.0, 90.0, 90.0], "gaps_eV": {"r²SCAN+rVV10": 4.95, "PBEsol": 4.36, "LDA": 4.28, "RPBE": 4.54, "TASK": 5.82, "HSE06": 6.12}, "the_polar_phase's_r²SCAN+rVV10_polarisation_across_the_film_uC_per_cm2": 54.8, "its_PBEsol_optical_permittivity": 5.0}, "the_electrodes": {"crystal": "rutile IrO₂", "face": "O-ended IrO₂(100)", "r²SCAN+rVV10_bulk_a_b_c_A": [4.493, 4.493, 3.176], "principal_strains_to_fit_the_film_percent": [-3.4, -5.1], "atomic_planes": 15, "atoms_in_its_first_plane": {"O": 6}}, "energy_to_make_it_eV": {"r²SCAN+rVV10": 4.42, "PBEsol": 4.46, "LDA": 4.65, "RPBE": 4.2, "the_methods_agree_in_sign": "yes", "PBEsol_on_a_finer_k-mesh": 4.49, "r²SCAN+rVV10_with_spin": 4.49}, "without_the_defect": {"outcome": "It stays polar, with 64% of the bulk's polarisation across its middle, though at a face it became distorted.", "r²SCAN+rVV10_barriers_at_the_bottom_and_top_eV": {"for_electrons": [3.99, 2.02], "for_holes": [0.94, 2.91]}, "r²SCAN+rVV10_upward_field_MV_per_cm": -11.2}, "r²SCAN+rVV10_surroundings": {"the_emptied_site": {"height_above_the_bottom_cation_plane_A": 0.96, "its_nearest_atoms_before_A": "Hf 2.05; Hf 2.09; Hf 2.10; O 2.56; O 2.62; O 2.65; O 2.68; O 2.74", "and_after_A": "O 1.88; O 2.07; Hf 2.13; Hf 2.14; O 2.23; Hf 2.43; O 2.51; O 2.55"}, "the_moved_or_added_atom": {"height_above_the_bottom_cation_plane_A": -3.08, "its_nearest_atoms_A": "O 1.43; Ir 1.90; O 2.43; O 2.48; O 2.51; O 2.61; Ir 2.63; O 2.82", "Bader_charge_e": -0.46, "depth_past_the_electrode's_first_plane_of_metal_A": 0.5}, "electrons_that_the_electrode's_own_atoms_gain_at_the_bottom_and_top_by_Bader": [0.36, 0.06], "cation_planes_from_the_bottom": {"height_A": [0.0, 2.58, 5.15, 7.68, 10.21, 12.74, 15.29, 17.73], "cations'_offset_above_their_layer's_anions_A": [null, 0.12, 0.2, 0.21, 0.21, 0.2, 0.2, null], "that_offset_in_the_bulk_A": [0.29, 0.29, 0.29, 0.29, 0.29, 0.29, 0.29, 0.29], "states_at_the_Fermi_level_per_eV_and_cation": [0.057, 0.002, 0.00022, 1.7e-05, 1.6e-05, 0.00018, 0.003, 0.053], "cations'_mean_Bader_charge_e": [2.63, 2.65, 2.66, 2.66, 2.66, 2.65, 2.65, 2.62], "that_offset_without_the_defect_A": [null, 0.12, 0.19, 0.2, 0.2, 0.19, 0.18, null], "the_defect's_shift_of_the_bands_against_the_Fermi_level_eV": [-0.17, -0.29, -0.22, -0.15, -0.12, -0.08, -0.05, -0.03]}}, "r²SCAN+rVV10_structure": {"formula": "O156Hf48Ir30", "cell_A": [[5.221, 0.0, 0.0], [0.0, 15.035, 0.0], [2.078, -6.693, 32.507]], "only_these_atoms_are_printed": "those within 4.5 Å of the defect", "the_emptied_site_x_y_z_A": [1.0, 1.48, 0.96], "atoms_x_y_z_A": "O 2.70 4.06 -6.65; O 4.44 1.55 -6.64; O 1.82 1.56 -5.99; O 0.08 4.09 -5.93; Ir 3.43 0.83 -5.13; Ir 1.70 3.34 -5.13; Ir 0.05 5.83 -4.99; O 3.45 2.70 -4.49; O 5.07 0.15 -4.24; O 1.70 5.08 -4.13; O 2.44 0.15 -3.60; O 0.80 2.59 -3.56; O 4.44 5.12 -3.38; O 3.25 2.82 -3.08; Ir 2.60 13.43 -2.70; Ir 0.84 0.83 -2.67; Ir 2.80 5.85 -2.56; Ir 4.84 3.51 -2.30; O 0.93 14.05 -1.83; O 4.58 1.65 -1.41; O 3.90 6.74 -1.17; O 3.42 4.36 -1.14; O 3.62 14.12 -1.10; O 1.04 3.90 -0.96; O 1.68 1.20 -0.77; Hf 0.03 14.98 -0.18; Hf 5.09 5.36 -0.14; Hf 2.84 2.65 -0.11; O 1.77 14.09 1.05; O 4.02 1.23 1.10; O 4.40 3.83 1.23; O 4.43 13.69 1.29; O 1.84 3.30 1.48; Hf 3.00 14.91 2.54; Hf 2.85 4.84 2.57; Hf 0.14 2.54 2.58; O 1.88 1.36 3.31; O 4.56 0.90 3.53; O 3.82 3.45 3.80; O 1.26 13.77 3.80; O 1.18 3.76 3.90; Hf 2.50 2.38 5.07"}, "notes_on_the_results": {"doubts": ["Atoms of the film over 6 Å from the defect moved by up to 0.3 Å, so the energy includes a change in the film itself.", "At one face or both, the electrode's atoms moved by a median of up to 0.5 Å against the film, so the energy includes its sliding or rearranging."]}, "run_times": ["r²SCAN+rVV10 relaxation of the film's bulk crystal in VASP (12 atoms): 678 s on 32 vCPUs (AMD EPYC).", "r²SCAN+rVV10, PBEsol, LDA, RPBE, TASK band edges of the film's bulk crystal in VASP (12 atoms): 100 s on 32 vCPUs (AMD EPYC).", "HSE06 band edges of the film's bulk crystal in VASP (12 atoms): 1,671 s on 32 vCPUs (AMD EPYC).", "r²SCAN+rVV10 Berry phases and PBEsol optical permittivity of the film's bulk crystal in VASP (12 atoms): 1,045 s on 32 vCPUs (AMD EPYC).", "r²SCAN+rVV10 relaxation of an electrode's bulk crystal in VASP (6 atoms): 997 s on 16 vCPUs (AMD EPYC).", "search for an interface's structure with the learned potential PET-MAD, 2 runs (162 atoms): 999 to 1,058 s each on 32 vCPUs (AMD EPYC).", "first relaxation of a capacitor with the learned potential PET-MAD, 8 runs (198 to 234 atoms): 18 to 47 s each on 8 vCPUs (AMD EPYC, Intel Xeon).", "r²SCAN+rVV10 relaxation of a capacitor in VASP, with steps from PET-MAD, 12 runs (198 to 234 atoms): 1,689 to 8,280 s each on 32 vCPUs (AMD EPYC, Intel Xeon).", "search for a defect's site with the learned potential PET-MAD (234 atoms): 508 s on 32 vCPUs (Intel Xeon).", "r²SCAN+rVV10 single point of a capacitor in VASP, with Bader charges by critic2, 2 runs (234 atoms): 1,874 to 2,223 s each on 32 vCPUs (AMD EPYC, Intel Xeon).", "PBEsol, LDA, RPBE single points of a capacitor in VASP, 2 runs (234 atoms): 1,783 to 2,716 s each on 32 vCPUs (AMD EPYC).", "PBEsol single point of a capacitor in VASP, 2 runs (234 atoms): 1,551 to 1,824 s each on 32 vCPUs (AMD EPYC).", "r²SCAN+rVV10 single point of a capacitor with spin in VASP, 2 runs (234 atoms): 3,415 to 6,430 s each on 32 vCPUs (AMD EPYC, Intel Xeon).", "TASK single point of a capacitor in VASP (234 atoms): 2,048 s on 32 vCPUs (AMD EPYC).", "r²SCAN+rVV10 band edges and Berry phase of a crystal that repeats the film's middle in VASP (12 atoms): 105 s on 32 vCPUs (AMD EPYC)."]}